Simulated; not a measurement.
{"material": "Pmc2₁ InGaN₂(100) [wurtzite (11-20)] on P6₃/mmc CuAlO₂(10-10)", "family": "junctions of semiconductors and insulators", "design": {"substrate": "CuAlO2 P6_3/mmc", "film": "InGaN2", "fit": 1}, "method": "One abrupt interface between two stoichiometric slabs in vacuum, at 0 K, with the film strained to the substrate. Indices are on the axes of each space group's standard setting. Each crystal was relaxed beforehand in r²SCAN+rVV10 in VASP. The learned potential PET-MAD ranked its faces and endings, and with D3 chose the arrangement, and but for magnetic metals and some other magnets set the film's thinning and inner displacements and each slab's far face, which DFT holds as they are. r²SCAN+rVV10 in our DFT code (PAW, 480 eV, dipole correction) relaxed up to 6 Å on each side of the interface, and the same atoms of each slab alone, for up to three pairs of endings. The values are those of the pair with the highest work of separation less the cost of its two cuts, which is the potential's less what the bare slabs gain in DFT. Band edges are those of the unstrained bulk crystals in HSE06, plus any spin–orbit shift from r²SCAN in VASP, lined up by the atoms' potentials in each slab's middle, and followed to the interface along any field there.", "check_against_measurements": {"summary": "The valence offsets were compared with published measurements on 103 pairs, whatever face was measured, and the conduction offsets on 40, many of them derived from measured gaps. They were 0.91 and 0.93 eV off (root mean square). Half of the valence offsets were within 0.38 eV, but 19 missed by over 1 eV, and the worst by 3.9 eV. Sorted afterwards, those with a face that is said to be made neutral by a partly filled plane, or with a warning of a field, did no better than predicting no change, and those with a gap of over 6 eV were about 1.2 eV off. The work and the dipole are unchecked. About a fifth of the library was added after this comparison: most of its magnets, ordered alloys and semimetals, every crystal of over 24 atoms, and those with Pr, Nd or a noble gas.", "properties": {"valence offset": {"bar": "missed, with a mean error in a change of 0.92 eV, against a bar of 0.35 and 1.76 for predicting no change", "least_change_taken_as_resolved": "0.95 eV"}, "conduction offset": {"bar": "missed, with a mean error in a change of 0.70 eV, against a bar of 0.35 and 1.42 for predicting no change", "least_change_taken_as_resolved": "0.95 eV"}}}, "warnings": ["Under this face, InGaN₂'s ordered cell has planes with unlike shares of In and Ga, where a random alloy's are alike. So its bare levels and the values belong to this ordering and ending, and needn't be the alloy's.", "InGaN₂ is a small ordered cell, which stands for a crystal whose mixed atoms are usually disordered. Its gap and band edges may differ from a random one's by a few tenths of an eV.", "Nothing tests how far the two crystals would react in time, or whether this interface could be grown. Other faces, endings or oxygen contents can give very different values."], "caution": "Some of these results are doubtful; see the notes after them.", "substrate": {"formula": "CuAlO2", "space_group": "P6_3/mmc", "lattice_lengths_A": [2.834, 2.834, 11.297], "face": "(10-10)", "cells_in_the_ending": 1, "outer_planes_before_relaxing": "CuO₂, Al₂ at 0.8 Å, CuO₂ at 1.6 Å, CuO₂ at 2.5 Å", "on_the_relaxed_bare_face": "each element's outermost atom lies at a depth of 0.0 Å for Cu, 0.0 Å for O and 0.8 Å for Al", "hse06_gap_eV": 3.5, "r2scan_rvv10_gap_without_spin_orbit_coupling_eV": 2.26, "spin_orbit_coupling_included": true, "bare_ionisation_energy_eV": 6.17, "bare_electron_affinity_eV": 2.67}, "film": {"formula": "InGaN2", "space_group": "Pmc2_1", "lattice_lengths_A": [3.341, 5.848, 5.45], "face": "(100)", "cells_in_the_ending": 1, "outer_planes_before_relaxing": "In₂N₂, Ga₂N₂ at 1.7 Å", "on_the_relaxed_bare_face": "each element's outermost atom lies at a depth of 0.0 Å for N, 0.1 Å for In and 1.6 Å for Ga", "note": "The lattice lengths are the unstrained crystal's, and the bare levels the strained film's.", "hse06_gap_eV": 1.59, "r2scan_rvv10_gap_without_spin_orbit_coupling_eV": 0.82, "spin_orbit_coupling_included": true, "bare_ionisation_energy_eV": 5.58, "bare_electron_affinity_eV": 3.99}, "fit": "2 cells of InGaN₂(100) on 2 of CuAlO₂(10-10), with [010] along [1-210], in 64.0 Å² and 240 atoms; the film is strained by +3.6% and −3.1% in the plane and +0.3% along its normal", "values": {"valence_offset_eV": 1.2, "conduction_offset_eV": -0.71, "work_of_separation_J_per_m2": 0.82, "shortest_distance_across_A": 1.81, "interface_dipole_eV": 0.62, "alignment": "straddling (type I), with the lower conduction edge in InGaN₂ and the higher valence edge in InGaN₂"}, "standard_errors": {}, "definitions": {"valence_offset_eV": "The film's valence edge less the substrate's.", "conduction_offset_eV": "The film's conduction edge less the substrate's.", "work_of_separation_J_per_m2": "The energy to part the interface into two relaxed slabs, with the film still strained.", "shortest_distance_across_A": "The shortest distance between an atom of the substrate and one of the film.", "interface_dipole_eV": "How far joining raises the film's levels against the substrate's, from where a common vacuum level puts them."}, "search": ["the learned potential PET-MAD, with D3's dispersion, relaxed 32 placings of 2 pairs of endings, and has a work of separation of 0.76 J/m² for this one", "CuAlO₂ ends, before relaxing and in one cell of its face, in CuO₂, Al₂ at 0.8 Å, CuO₂ at 1.6 Å, CuO₂ at 2.5 Å", "InGaN₂ ends, before relaxing and in one cell of its face, in In₂N₂, Ga₂N₂ at 1.7 Å", "InGaN₂'s indices are on its ordered cell's axes, and its (100) is the (11-20) face of its parent wurtzite"], "other_endings": ["in the same DFT with InGaN₂ ending in Ga₂N₂, In₂N₂ at 1.7 Å, which ranks 0.16 J/m² behind: valence offset −0.33 eV, conduction offset −2.24 eV, dipole +0.20 eV and work of separation 0.67 J/m², with a bare ionisation energy of 6.70 eV for InGaN₂ and Ga–O nearest across (its joined cell's furthest atom, of Ga, moved 0.43 Å)"], "bonding": "shortest distance across 1.81 Å (N–Cu, the film's atom first); contacts within 1.17 times their covalent radii and 0.7 Å of both atoms' shortest: N–Cu 1.6 per nm² at 1.81 Å, In–O 1.6 per nm² at 2.18 Å, In–Cu 1.6 per nm² at 2.73 Å", "structure": {"cell_A": [[5.667, 0.0, 0.0], [0.0, 11.297, 0.0], [0.0, 0.0, 57.6]], "symbols": "Cu O O Al Al Cu O O Cu O O Al Al Cu O O Cu O O Al Al Cu O O Cu O O Al Al Cu O O Cu O O Al Al Cu O O Cu O O Al Al Cu O O Cu O O Al Al Cu O O Cu O O Al Al Cu O O Cu O O Al Al Cu O O Cu O O Al Al Cu O O Cu O O Al Al Cu O O Cu O O Al Al Cu O O Cu O O Al Al Cu O O Cu O O Al Al Cu O O Cu O O Al Al Cu O O Cu O O Al Al Cu O O Ga Ga N N In In N N Ga Ga N N In In N N Ga Ga N N In In N N Ga Ga N N In In N N Ga Ga N N In In N N Ga Ga N N In In N N Ga Ga N N In In N N Ga Ga N N In In N N Ga Ga N N In In N N Ga Ga N N In In N N Ga Ga N N In In N N Ga Ga N N In In N N Ga Ga N N In In N N Ga Ga N N In In N N", "substrate_atoms": 128, "positions_from_the_learned_potential_A": [[0.0, 2.82, 7.22], [5.67, 0.96, 7.25], [5.66, 4.68, 7.25], [1.42, 0.2, 8.06], [1.42, 5.44, 8.06], [2.83, 8.47, 8.87], [2.83, 10.34, 8.78], [2.83, 6.6, 8.77], [1.42, 2.82, 9.75], [1.42, 0.97, 9.75], [1.42, 4.68, 9.75], [5.67, 11.27, 10.51], [5.67, 5.67, 10.51], [1.42, 8.47, 11.31], [1.42, 10.32, 11.32], [1.42, 6.62, 11.32], [0.0, 2.82, 12.15], [0.0, 0.96, 12.16], [5.67, 4.69, 12.16], [1.42, 0.0, 12.97], [1.42, 5.65, 12.97], [2.83, 8.47, 13.79], [2.83, 10.33, 13.79], [2.83, 6.61, 13.79], [1.42, 2.82, 14.61], [1.42, 0.96, 14.61], [1.42, 4.69, 14.61], [0.0, 0.0, 15.43], [0.0, 5.65, 15.43], [1.42, 8.47, 16.24], [1.42, 10.33, 16.24], [1.42, 6.61, 16.24], [0.0, 2.82, 17.06], [0.0, 0.96, 17.06], [0.0, 4.69, 17.06], [1.42, 0.0, 17.88], [1.42, 5.65, 17.88], [2.83, 8.47, 18.7], [2.83, 10.33, 18.7], [2.83, 6.61, 18.7], [1.42, 2.82, 19.52], [1.42, 0.96, 19.52], [1.42, 4.69, 19.52], [0.0, 0.0, 20.33], [0.0, 5.65, 20.33], [1.42, 8.47, 21.15], [1.41, 10.33, 21.15], [1.42, 6.61, 21.17], [0.01, 2.82, 21.99], [0.0, 0.97, 21.98], [0.02, 4.68, 21.99], [1.41, 11.3, 22.78], [1.43, 5.64, 22.81], [2.83, 8.46, 23.55], [2.84, 10.31, 23.57], [2.86, 6.6, 23.63], [1.41, 2.81, 24.41], [1.4, 0.95, 24.52], [1.43, 4.66, 24.56], [5.65, 11.15, 25.21], [0.02, 5.74, 25.27], [1.45, 8.44, 26.0], [1.4, 10.27, 25.93], [1.44, 6.63, 26.0], [2.83, 2.82, 7.22], [2.83, 0.96, 7.25], [2.83, 4.68, 7.25], [4.25, 0.2, 8.06], [4.25, 5.44, 8.06], [5.66, 8.47, 8.87], [5.67, 10.34, 8.78], [5.66, 6.6, 8.77], [4.25, 2.82, 9.75], [4.25, 0.97, 9.75], [4.25, 4.68, 9.75], [2.83, 11.27, 10.51], [2.83, 5.67, 10.51], [4.25, 8.47, 11.31], [4.25, 10.32, 11.32], [4.25, 6.62, 11.32], [2.83, 2.82, 12.15], [2.83, 0.96, 12.16], [2.83, 4.69, 12.16], [4.25, 0.0, 12.97], [4.25, 5.65, 12.97], [5.67, 8.47, 13.79], [5.67, 10.33, 13.79], [5.67, 6.61, 13.79], [4.25, 2.82, 14.61], [4.25, 0.96, 14.61], [4.25, 4.69, 14.61], [2.83, 0.0, 15.43], [2.83, 5.65, 15.43], [4.25, 8.47, 16.24], [4.25, 10.33, 16.24], [4.25, 6.61, 16.24], [2.83, 2.82, 17.06], [2.83, 0.96, 17.06], [2.83, 4.69, 17.06], [4.25, 0.0, 17.88], [4.25, 5.65, 17.88], [5.67, 8.47, 18.7], [5.67, 10.33, 18.7], [5.67, 6.61, 18.7], [4.25, 2.82, 19.52], [4.25, 0.96, 19.52], [4.25, 4.69, 19.52], [2.83, 0.0, 20.33], [2.83, 5.65, 20.33], [4.25, 8.47, 21.15], [4.25, 10.34, 21.15], [4.25, 6.6, 21.17], [2.82, 2.82, 21.98], [2.82, 0.97, 21.98], [2.83, 4.68, 21.98], [4.24, 0.02, 22.78], [4.26, 5.61, 22.8], [0.01, 8.46, 23.54], [5.64, 10.31, 23.57], [5.66, 6.6, 23.62], [4.25, 2.8, 24.39], [4.24, 0.95, 24.46], [4.26, 4.65, 24.42], [2.81, 11.16, 25.22], [2.86, 5.73, 25.3], [4.22, 9.16, 27.34], [4.21, 10.63, 26.22], [4.28, 6.09, 26.35], [3.55, 8.85, 50.07], [2.16, 6.03, 50.07], [3.68, 10.67, 50.38], [2.02, 7.84, 50.38], [4.73, 5.92, 48.75], [0.98, 8.75, 48.75], [4.62, 8.12, 48.64], [1.08, 10.95, 48.64], [3.75, 8.76, 46.97], [1.95, 5.94, 46.97], [3.7, 10.74, 47.02], [2.0, 7.92, 47.02], [4.69, 5.95, 45.33], [1.01, 8.78, 45.33], [4.63, 8.15, 45.33], [1.08, 10.98, 45.33], [3.77, 8.75, 43.65], [1.94, 5.94, 43.65], [3.68, 10.73, 43.65], [2.02, 7.91, 43.65], [4.69, 5.95, 41.98], [1.01, 8.78, 41.98], [4.63, 8.15, 41.98], [1.08, 10.98, 41.98], [3.77, 8.75, 40.3], [1.94, 5.94, 40.3], [3.68, 10.73, 40.3], [2.02, 7.91, 40.3], [4.69, 5.95, 38.62], [1.01, 8.78, 38.63], [4.63, 8.15, 38.63], [1.08, 10.98, 38.62], [3.77, 8.75, 36.95], [1.94, 5.94, 36.95], [3.68, 10.73, 36.95], [2.02, 7.91, 36.95], [4.69, 5.95, 35.27], [1.01, 8.78, 35.28], [4.63, 8.15, 35.27], [1.08, 10.98, 35.27], [3.77, 8.75, 33.6], [1.94, 5.94, 33.6], [3.68, 10.73, 33.6], [2.02, 7.91, 33.6], [4.68, 5.91, 31.87], [1.01, 8.76, 31.92], [4.63, 8.12, 31.96], [1.07, 10.96, 31.98], [3.78, 8.74, 30.32], [1.9, 5.88, 30.21], [3.65, 10.71, 30.26], [2.04, 7.87, 30.23], [4.71, 5.98, 28.48], [1.03, 8.91, 28.67], [4.68, 8.09, 28.73], [1.03, 10.98, 28.73], [3.55, 3.2, 50.07], [2.16, 0.38, 50.07], [3.68, 5.02, 50.38], [2.02, 2.19, 50.38], [4.73, 0.28, 48.75], [0.98, 3.1, 48.75], [4.62, 2.47, 48.64], [1.08, 5.3, 48.64], [3.75, 3.12, 46.97], [1.95, 0.29, 46.97], [3.7, 5.09, 47.02], [2.0, 2.27, 47.02], [4.69, 0.3, 45.33], [1.01, 3.13, 45.33], [4.63, 2.5, 45.33], [1.08, 5.33, 45.33], [3.77, 3.11, 43.65], [1.94, 0.29, 43.65], [3.68, 5.08, 43.65], [2.02, 2.26, 43.65], [4.69, 0.3, 41.98], [1.01, 3.13, 41.98], [4.63, 2.5, 41.98], [1.08, 5.33, 41.98], [3.77, 3.11, 40.3], [1.94, 0.29, 40.3], [3.68, 5.08, 40.3], [2.02, 2.26, 40.3], [4.69, 0.3, 38.62], [1.01, 3.13, 38.63], [4.63, 2.5, 38.63], [1.08, 5.33, 38.62], [3.77, 3.11, 36.95], [1.94, 0.29, 36.95], [3.68, 5.08, 36.95], [2.02, 2.26, 36.95], [4.69, 0.3, 35.27], [1.01, 3.13, 35.28], [4.63, 2.5, 35.27], [1.08, 5.33, 35.27], [3.77, 3.11, 33.6], [1.94, 0.29, 33.6], [3.68, 5.08, 33.6], [2.02, 2.26, 33.6], [4.69, 0.31, 31.93], [1.01, 3.14, 31.94], [4.62, 2.51, 31.92], [1.08, 5.33, 31.94], [3.75, 3.09, 30.19], [1.9, 0.28, 30.3], [3.67, 5.08, 30.15], [2.01, 2.25, 30.25], [4.72, 0.35, 28.66], [0.83, 3.17, 28.74], [4.55, 2.43, 28.55], [1.0, 5.22, 28.66]], "relaxed_positions_A": [[0.0, 2.82, 7.22], [5.67, 0.96, 7.25], [5.66, 4.68, 7.25], [1.42, 0.2, 8.06], [1.42, 5.44, 8.06], [2.83, 8.47, 8.87], [2.83, 10.34, 8.78], [2.83, 6.6, 8.77], [1.42, 2.82, 9.75], [1.42, 0.97, 9.75], [1.42, 4.68, 9.75], [5.67, 11.27, 10.51], [5.67, 5.67, 10.51], [1.42, 8.47, 11.31], [1.42, 10.32, 11.32], [1.42, 6.62, 11.32], [0.0, 2.82, 12.15], [0.0, 0.96, 12.16], [5.67, 4.69, 12.16], [1.42, 0.0, 12.97], [1.42, 5.65, 12.97], [2.83, 8.47, 13.79], [2.83, 10.33, 13.79], [2.83, 6.61, 13.79], [1.42, 2.82, 14.61], [1.42, 0.96, 14.61], [1.42, 4.69, 14.61], [0.0, 0.0, 15.43], [0.0, 5.65, 15.43], [1.42, 8.47, 16.24], [1.42, 10.33, 16.24], [1.42, 6.61, 16.24], [0.0, 2.82, 17.06], [0.0, 0.96, 17.06], [0.0, 4.69, 17.06], [1.42, 0.0, 17.88], [1.42, 5.65, 17.88], [2.83, 8.47, 18.7], [2.83, 10.33, 18.7], [2.83, 6.61, 18.7], [1.42, 2.82, 19.52], [1.42, 0.96, 19.52], [1.42, 4.69, 19.52], [0.0, 0.0, 20.33], [0.0, 5.65, 20.33], [1.42, 8.47, 21.15], [1.41, 10.33, 21.15], [1.42, 6.61, 21.17], [0.01, 2.82, 21.98], [0.0, 0.96, 21.98], [0.02, 4.68, 21.98], [1.41, 11.29, 22.78], [1.43, 5.63, 22.82], [2.82, 8.45, 23.54], [2.84, 10.31, 23.56], [2.86, 6.6, 23.62], [1.41, 2.8, 24.42], [1.4, 0.95, 24.52], [1.43, 4.65, 24.55], [5.66, 11.14, 25.21], [0.02, 5.73, 25.28], [1.46, 8.44, 26.0], [1.4, 10.26, 25.91], [1.44, 6.62, 25.99], [2.83, 2.82, 7.22], [2.83, 0.96, 7.25], [2.83, 4.68, 7.25], [4.25, 0.2, 8.06], [4.25, 5.44, 8.06], [5.66, 8.47, 8.87], [5.67, 10.34, 8.78], [5.66, 6.6, 8.77], [4.25, 2.82, 9.75], [4.25, 0.97, 9.75], [4.25, 4.68, 9.75], [2.83, 11.27, 10.51], [2.83, 5.67, 10.51], [4.25, 8.47, 11.31], [4.25, 10.32, 11.32], [4.25, 6.62, 11.32], [2.83, 2.82, 12.15], [2.83, 0.96, 12.16], [2.83, 4.69, 12.16], [4.25, 0.0, 12.97], [4.25, 5.65, 12.97], [5.67, 8.47, 13.79], [5.67, 10.33, 13.79], [5.67, 6.61, 13.79], [4.25, 2.82, 14.61], [4.25, 0.96, 14.61], [4.25, 4.69, 14.61], [2.83, 0.0, 15.43], [2.83, 5.65, 15.43], [4.25, 8.47, 16.24], [4.25, 10.33, 16.24], [4.25, 6.61, 16.24], [2.83, 2.82, 17.06], [2.83, 0.96, 17.06], [2.83, 4.69, 17.06], [4.25, 0.0, 17.88], [4.25, 5.65, 17.88], [5.67, 8.47, 18.7], [5.67, 10.33, 18.7], [5.67, 6.61, 18.7], [4.25, 2.82, 19.52], [4.25, 0.96, 19.52], [4.25, 4.69, 19.52], [2.83, 0.0, 20.33], [2.83, 5.65, 20.33], [4.25, 8.47, 21.15], [4.25, 10.33, 21.14], [4.25, 6.6, 21.16], [2.82, 2.82, 21.98], [2.82, 0.96, 21.98], [2.83, 4.68, 21.98], [4.24, 0.01, 22.77], [4.26, 5.61, 22.8], [0.02, 8.45, 23.53], [5.64, 10.31, 23.56], [5.66, 6.6, 23.62], [4.25, 2.8, 24.36], [4.24, 0.95, 24.43], [4.26, 4.64, 24.4], [2.81, 11.15, 25.21], [2.86, 5.73, 25.29], [4.21, 9.14, 27.32], [4.22, 10.64, 26.21], [4.28, 6.08, 26.34], [3.54, 8.85, 50.06], [2.15, 6.03, 50.05], [3.68, 10.67, 50.36], [2.02, 7.84, 50.36], [4.72, 5.93, 48.73], [0.97, 8.75, 48.73], [4.62, 8.12, 48.62], [1.08, 10.95, 48.62], [3.75, 8.77, 46.95], [1.94, 5.94, 46.95], [3.7, 10.74, 47.0], [2.0, 7.92, 47.0], [4.69, 5.95, 45.31], [1.01, 8.78, 45.31], [4.62, 8.15, 45.31], [1.07, 10.98, 45.31], [3.77, 8.76, 43.63], [1.93, 5.94, 43.63], [3.68, 10.74, 43.63], [2.02, 7.91, 43.63], [4.69, 5.95, 41.96], [1.01, 8.78, 41.96], [4.62, 8.15, 41.96], [1.07, 10.98, 41.96], [3.77, 8.76, 40.28], [1.93, 5.94, 40.28], [3.68, 10.74, 40.28], [2.02, 7.91, 40.28], [4.69, 5.95, 38.61], [1.01, 8.78, 38.61], [4.62, 8.15, 38.61], [1.07, 10.98, 38.61], [3.77, 8.76, 36.93], [1.93, 5.94, 36.93], [3.68, 10.74, 36.93], [2.02, 7.91, 36.93], [4.69, 5.95, 35.25], [1.01, 8.78, 35.26], [4.62, 8.15, 35.26], [1.07, 10.98, 35.25], [3.77, 8.76, 33.58], [1.93, 5.94, 33.58], [3.68, 10.74, 33.58], [2.02, 7.91, 33.58], [4.67, 5.92, 31.86], [1.01, 8.77, 31.91], [4.63, 8.12, 31.94], [1.05, 10.96, 31.96], [3.77, 8.75, 30.3], [1.9, 5.89, 30.19], [3.64, 10.72, 30.24], [2.02, 7.88, 30.2], [4.71, 5.99, 28.48], [1.03, 8.93, 28.65], [4.68, 8.1, 28.72], [1.02, 11.01, 28.7], [3.54, 3.2, 50.06], [2.15, 0.38, 50.05], [3.68, 5.02, 50.36], [2.02, 2.19, 50.36], [4.72, 0.28, 48.73], [0.97, 3.1, 48.73], [4.62, 2.48, 48.62], [1.08, 5.3, 48.62], [3.75, 3.12, 46.95], [1.94, 0.29, 46.95], [3.7, 5.1, 47.0], [2.0, 2.27, 47.0], [4.69, 0.3, 45.31], [1.01, 3.13, 45.31], [4.62, 2.5, 45.31], [1.07, 5.33, 45.31], [3.77, 3.11, 43.63], [1.93, 0.29, 43.63], [3.68, 5.09, 43.63], [2.02, 2.27, 43.63], [4.69, 0.3, 41.96], [1.01, 3.13, 41.96], [4.62, 2.5, 41.96], [1.07, 5.33, 41.96], [3.77, 3.11, 40.28], [1.93, 0.29, 40.28], [3.68, 5.09, 40.28], [2.02, 2.27, 40.28], [4.69, 0.3, 38.61], [1.01, 3.13, 38.61], [4.62, 2.5, 38.61], [1.07, 5.33, 38.61], [3.77, 3.11, 36.93], [1.93, 0.29, 36.93], [3.68, 5.09, 36.93], [2.02, 2.27, 36.93], [4.69, 0.3, 35.25], [1.01, 3.13, 35.26], [4.62, 2.5, 35.26], [1.07, 5.33, 35.25], [3.77, 3.11, 33.58], [1.93, 0.29, 33.58], [3.68, 5.09, 33.58], [2.02, 2.27, 33.58], [4.68, 0.32, 31.91], [1.01, 3.15, 31.92], [4.62, 2.51, 31.9], [1.07, 5.33, 31.92], [3.75, 3.11, 30.18], [1.9, 0.29, 30.28], [3.67, 5.08, 30.14], [2.01, 2.26, 30.22], [4.7, 0.36, 28.64], [0.85, 3.17, 28.69], [4.56, 2.44, 28.53], [1.0, 5.22, 28.63]], "largest_force_eV_per_A": 0.048}, "notes_on_the_results": {"warnings": ["The joined cell has rearranged, moving an atom of Cu in CuAlO₂ by 1.4 Å, and another search could end elsewhere.", "The crystals have begun to react or mix, and the values include that. These atoms have lost at least half of their shortest bonds to their own crystal, and are bonded to the other: 1 Cu of CuAlO₂ (from O to N)."]}, "run_times": ["structure search with the learned potential PET-MAD and D3 (240 atoms): 789 s on 16 vCPUs (AMD EPYC).", "r²SCAN+rVV10 potentials and edges of a bulk crystal in our DFT code, 2 runs (8 atoms): 4 to 6 s each on 16 vCPUs (AMD EPYC, Intel Xeon).", "HSE06 band edges of a bulk crystal in our DFT code, 2 runs (8 atoms): 10 to 22 s each on 16 vCPUs (AMD EPYC, Intel Xeon).", "r²SCAN+rVV10 relaxation of a slab in our DFT code, 5 runs (112 to 240 atoms): 123 to 2,319 s each on 16 vCPUs (AMD EPYC, Intel Xeon).", "r²SCAN+rVV10 single point of a slab in our DFT code, 5 runs (112 to 240 atoms): 41 to 419 s each on 16 vCPUs (AMD EPYC, Intel Xeon)."]}